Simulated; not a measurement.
{"series": "Wet etching by H₃O⁺ (hydrolysis), with no further water molecules: Si–NHSiH₃, with NH₂ or OH on the centre", "what_changes": "the number of OH groups on the centre", "about": "These values are gathered from the members' own records, and the series may have further members that aren't given here. A pair of members is compared in the methods that have both. The methods disagree on it if two put it in opposite orders, each by more than any stated margin, and it's otherwise too close to tell if one is within that margin. Signs are counted likewise. A percentage is null where the mean size is within the margin. Agreement between methods doesn't show that they're right.", "quantities": [{"quantity": "the free-energy barrier at 25 °C, in kJ/mol, as the largest rise from the separate reactants, their complex or an intermediate", "methods_and_checks": ["Each cluster is a free molecule, whose name gives the bond that breaks after a dash, or as atoms 1 and 2 of its SMILES, and one step's rate isn't a film's etch rate. The functionals' values are def2-TZVPD single points by PySCF 2.15.1, in SMD water unless another continuum is named, on B3LYP-D4's structures, which a learned potential proposed, and with B3LYP-D4's vibrations. Any CCSD(T) is Psi4 1.11's DLPNO, with MP2's correction to the basis limit and ωB97M-V's solvation. The separate reactants are the cluster alone, and the etchant with its waters, each at 1 mol/L but for water, which is pure. Every method's barrier is along the path whose top is the lowest found by ωB97M-V, though it may start from a minimum beside that path, and every method's highest free energy is on that same path, which needn't be the lowest by the other methods. These calculations missed their check against measurements. ωB97M-V's barriers are 13 kJ/mol (17%) off on average for molecules in water, and order 49 of 53 clearly different pairs rightly, but its differences are about as far off as the measured ones are large. Against films' etch rates it's 27 kJ/mol (30%) off for Si, Ge and their compounds, and 44 (54%) too low for metals' oxides. It orders only 24 of 35 clear pairs of films rightly, and wrongly makes nitride faster than silica in dilute HF, and Ge slower than Si in H₂O₂.", "The continuum alone hydrates a small ion too weakly, so with few waters the separate reactants lie too high, by tens of kJ/mol where there are none, and the levels above them are too low. The barrier can still be much higher, with so little water to carry a proton or hydrate the group that leaves.", "Water's own path also runs in such a bath, so a barrier above water's doesn't mean that this etchant slows the step."]}, {"quantity": "the path's highest free energy above the separate reactants at 25 °C, in kJ/mol", "methods_and_checks": ["Each cluster is a free molecule, whose name gives the bond that breaks after a dash, or as atoms 1 and 2 of its SMILES, and one step's rate isn't a film's etch rate. The functionals' values are def2-TZVPD single points by PySCF 2.15.1, in SMD water unless another continuum is named, on B3LYP-D4's structures, which a learned potential proposed, and with B3LYP-D4's vibrations. Any CCSD(T) is Psi4 1.11's DLPNO, with MP2's correction to the basis limit and ωB97M-V's solvation. The separate reactants are the cluster alone, and the etchant with its waters, each at 1 mol/L but for water, which is pure. Every method's barrier is along the path whose top is the lowest found by ωB97M-V, though it may start from a minimum beside that path, and every method's highest free energy is on that same path, which needn't be the lowest by the other methods. These calculations missed their check against measurements. ωB97M-V's barriers are 13 kJ/mol (17%) off on average for molecules in water, and order 49 of 53 clearly different pairs rightly, but its differences are about as far off as the measured ones are large. Against films' etch rates it's 27 kJ/mol (30%) off for Si, Ge and their compounds, and 44 (54%) too low for metals' oxides. It orders only 24 of 35 clear pairs of films rightly, and wrongly makes nitride faster than silica in dilute HF, and Ge slower than Si in H₂O₂.", "The continuum alone hydrates a small ion too weakly, so with few waters the separate reactants lie too high, by tens of kJ/mol where there are none, and the levels above them are too low. The barrier can still be much higher, with so little water to carry a proton or hydrate the group that leaves.", "Water's own path also runs in such a bath, so a barrier above water's doesn't mean that this etchant slows the step."], "members": [{"member": "Si(NH₂)₂(OH)–NHSiH₃", "ωB97M-V": -11.0, "PBE0-D3(BJ)": -26.8, "r²SCAN-D4": -27.7, "LC-ωPBE-D3(BJ)": -21.0, "CCSD(T)": -8.8, "ωB97M-V in C-PCM": -36.7}, {"member": "Si(OH)₃–NHSiH₃", "ωB97M-V": 22.7, "PBE0-D3(BJ)": 22.3, "r²SCAN-D4": 20.0, "LC-ωPBE-D3(BJ)": 24.2, "CCSD(T)": 27.4, "ωB97M-V in C-PCM": 4.5}], "agreement": {"margin": 4.0, "all methods": {"on_each_member's_sign": {"agree": 2, "disagree": 0}, "on_each_pair's_order": {"agree": 1, "disagree": 0}}, "PBE0-D3(BJ) against ωB97M-V": {"on_each_member's_sign": {"agree": 2, "disagree": 0}, "on_each_pair's_order": {"agree": 1, "disagree": 0}, "mean_difference": -8.1, "mean_absolute_difference_as_percent_of_the_mean_size": 48.1, "mean_absolute_difference_in_changes_between_members_as_percent_of_their_mean_size": 45.7}, "r²SCAN-D4 against ωB97M-V": {"on_each_member's_sign": {"agree": 2, "disagree": 0}, "on_each_pair's_order": {"agree": 1, "disagree": 0}, "mean_difference": -9.7, "mean_absolute_difference_as_percent_of_the_mean_size": 57.6, "mean_absolute_difference_in_changes_between_members_as_percent_of_their_mean_size": 41.5}, "LC-ωPBE-D3(BJ) against ωB97M-V": {"on_each_member's_sign": {"agree": 2, "disagree": 0}, "on_each_pair's_order": {"agree": 1, "disagree": 0}, "mean_difference": -4.25, "mean_absolute_difference_as_percent_of_the_mean_size": 34.1, "mean_absolute_difference_in_changes_between_members_as_percent_of_their_mean_size": 34.1}, "CCSD(T) against ωB97M-V": {"on_each_member's_sign": {"agree": 2, "disagree": 0}, "on_each_pair's_order": {"agree": 1, "disagree": 0}, "mean_difference": 3.45, "mean_absolute_difference_as_percent_of_the_mean_size": 20.5, "mean_absolute_difference_in_changes_between_members_as_percent_of_their_mean_size": 7.4}, "ωB97M-V in C-PCM against ωB97M-V": {"on_each_member's_sign": {"agree": 2, "disagree": 0}, "on_each_pair's_order": {"agree": 1, "disagree": 0}, "mean_difference": -22.0, "mean_absolute_difference_as_percent_of_the_mean_size": 130.3, "mean_absolute_difference_in_changes_between_members_as_percent_of_their_mean_size": 22.3}}}]}